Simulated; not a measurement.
{"formula": "AgBi3Se5", "space_group": "C2/m", "property": "Bader charges", "method": {"name": "r²SCAN+rVV10, with Bader's analysis of the density", "program": "our DFT code", "known_error": "In our tests on over 100 crystals, our DFT code's and VASP's mean charges of an element differed by 0.01 e in the median, and by about 0.3 e at most, in perchlorates, where our DFT code's match a calculation with all the electrons."}, "notes": ["Sites are numbered by element in the order of the structure's list, and are given only where an element's atoms differ by 0.05 e or more.", "A Bader charge is not an oxidation state: in a salt it's usually smaller, and in an alloy it also counts how the atoms share the space.", "Our own script averages the atoms' charges, and gives any maximum of the density on a bond between two like atoms of a non-metal or metalloid to those atoms.", "The values leave out spin–orbit coupling.", "The remaining notes are on the crystal's structure and ground state.", "The ground state's band edges weren't searched for again with spin–orbit coupling, so its gap with that may be too wide. The ground state's two gaps alone don't show whether spin–orbit coupling has inverted the bands.", "r²SCAN+rVV10 puts Cu's and Ag's filled d levels too high, so such a compound's gap is typically 0.6 to 1.1 eV too narrow, and can close.", "With spin–orbit coupling a gap in r²SCAN+rVV10 is usually too narrow, unless the bands are inverted, so it needn't be nearer the real one than the gap without."], "values": {"mean_charges_e": {"Ag": 0.39, "Bi": 1.12, "Se": -0.75}, "charges_of_unlike_sites_e": {"Se1": -0.72, "Se2": -0.79, "Se3": -0.76, "Se4": -0.68, "Se5": -0.81}, "mean_basin_volumes_Å3": {"Ag": 20.1, "Bi": 24.5, "Se": 30.6}}, "structure": {"cell": {"a": 13.796, "b": 4.157, "c": 17.242, "beta": 94.49}, "sites": [["Ag", "2a", 0, 0, 0], ["Ag", "2d", 0, 0.5, 0.5], ["Bi", "4i", 0.0262, 0, 0.2835], ["Bi", "4i", 0.2407, 0, 0.6082], ["Bi", "4i", 0.2788, 0, 0.107], ["Se", "4i", 0.0738, 0, 0.8627], ["Se", "4i", 0.1359, 0, 0.4463], ["Se", "4i", 0.3408, 0, 0.7587], ["Se", "4i", 0.354, 0, 0.9651], ["Se", "4i", 0.4063, 0, 0.3569]], "relaxed_in": "r²SCAN+rVV10", "starting_structure": "a guess, made by putting other elements into another crystal's structure, and relaxing or resizing it with learned potentials"}, "ground_state": {"method": "r²SCAN+rVV10", "program": "our DFT code", "energy_above_hull_meV_per_atom": 4, "magnetic_order": "none"}, "run_times": {"this_property": ["Our DFT code, r²SCAN+rVV10 single point with Bader charges (18 atoms, 90 k-points): 34 s on 16 vCPUs (AMD EPYC)."]}}